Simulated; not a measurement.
{"formula": "Ba6Sc2Ga4O15", "space_group": "P2/c", "property": "effective masses", "method": {"name": "r²SCAN without spin–orbit coupling or phonons, as the bare bands' conductivity masses, averaged over each edge's carriers at 300 K", "program": "The DFT code and BoltzTraP2 26.3.1", "known_error": "We have no test on bands as narrow as its holes', whose masses depend strongly on the functional, and whose real carriers often hop as small polarons, while in our tests the electrons' masses of 12 semiconductors were 8% off HSE06's."}, "notes": ["A carrier's mass is the harmonic mean over directions.", "The distance to the next band is the least at one k-point, among the states within 0.1 eV of the edge.", "A density-of-states mass gives the effective density of states at 300 K, and can lie under the conductivity mass where a band isn't parabolic.", "The remaining notes are on the crystal's structure and ground state.", "The gap in r²SCAN is typically 20 to 30% too narrow, by our tests."], "caution": "Some of these results are doubtful; see the notes after them.", "values": {"electron_mass_mₑ": 0.58, "electron_masses_by_direction_mₑ": {"at 2° from the normal to the bc plane": 0.41, "along b": 0.65, "at 2° from c": 0.84}, "electron_density_of_states_mass_mₑ": 0.58, "effective_density_of_conduction_states_at_300_K_per_cm3": 1.1e+19, "conduction_bottom_at": "Γ", "distance_to_the_next_conduction_band_eV": 0.06, "hole_mass_mₑ": 6.0, "hole_masses_by_direction_mₑ": {"at 33° from the normal to the bc plane": 4.2, "at 10° from [10−1]": 7.0, "along b": 8.3}, "hole_density_of_states_mass_mₑ": 5.2, "effective_density_of_valence_states_at_300_K_per_cm3": 3e+20, "valence_top_at": "Γ", "distance_to_the_next_valence_band_eV": 0.0}, "structure": {"cell": {"a": 7.843, "b": 5.844, "c": 18.192, "beta": 91.69}, "sites": [["Ba", "2e", 0, 0.2277, 0.25], ["Ba", "2f", 0.5, 0.1877, 0.25], ["Ba", "4g", 0.0237, 0.2483, 0.5883], ["Ba", "4g", 0.4985, 0.2531, 0.9221], ["Sc", "4g", 0.2499, 0.2489, 0.4114], ["Ga", "4g", 0.2311, 0.2635, 0.7699], ["Ga", "4g", 0.2465, 0.2471, 0.0563], ["O", "2e", 0, 0.703, 0.25], ["O", "4g", 0.045, 0.264, 0.106], ["O", "4g", 0.2332, 0.013, 0.4968], ["O", "4g", 0.235, 0.4955, 0.9903], ["O", "4g", 0.2454, 0.0241, 0.8374], ["O", "4g", 0.2747, 0.4699, 0.3199], ["O", "4g", 0.3178, 0.1661, 0.6851], ["O", "4g", 0.4736, 0.2515, 0.088]], "relaxed_in": "r²SCAN", "starting_structure": "a guess, made by putting other elements into another crystal's structure, and relaxing or resizing it with learned potentials"}, "ground_state": {"method": "r²SCAN", "program": "dft", "energy_above_hull_meV_per_atom": 3, "magnetic_order": "none"}, "notes_on_the_results": {"notes": ["A check of the slopes at some points suggests that the interpolation makes the holes about 12% too heavy."]}, "run_times": {"this_property": ["r²SCAN single point with band energies, 6 runs (54 atoms, 12 k-points): from 31 s (bands at 25 k-points) to 7.7 min (bands at 320 k-points) on 16 vCPUs (Intel Xeon), summing to 18 min.", "BoltzTraP2, band interpolation and Boltzmann transport (54 atoms, 22 bands, 356 irreducible k-points): 12 s on 4 vCPUs (Intel Xeon).", "Together these used 4.8 vCPU-hours."]}}